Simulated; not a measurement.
{"formula": "Mg2Pd5As2", "space_group": "P4/mmm", "property": "orbital make-up of the electronic states", "method": {"name": "r²SCAN, with Löwdin's projections of the states", "program": "our DFT code", "known_error": "In our tests on 61 crystals, our DFT code and VASP agreed within 0.05 eV on a centre and 1 point on a share nine times in ten, but another choice of orbitals often changes a share by 10 to 60% of itself, and typically moves a centre by 0.1 eV, or by 0.3 for an early metal's d and 0.7 for a metal's p."}, "notes": ["Our DFT code projects the states on free atoms' orbitals, made orthogonal by Löwdin's method, and our own script averages over energy, so counts and shares are approximate.", "A shell's centre is the mean energy of the middle 80% of its filled states, over all its element's atoms, and its marks are the means around their 10% and 90% points. Its count includes its share of the bonds, so a formally empty shell has one too.", "Energies are from the Fermi level, and states are counted down to −12 eV, or −17 for As 4s and As 4p. A shell may have gaps between its marks, so its centre is a mean and needn't be a level. Weight in a distant band can pull a mark far out, and the centre too.", "Densities of states are of both spins, and are converged to about 5%, except beside narrow peaks and in dips. Those at the Fermi level are averaged over about 0.1 eV, so beside a steep edge they take in its tail.", "The rest of the states lies in shells that aren't named, such as most elements' outer s, or in no orbital, as between the atoms. Most metals' empty p shells aren't projected on, so their neighbours' counts and shares take in part of that weight."], "structure": {"cell": {"a": 4.214, "c": 8.427}, "sites": [["Mg", "1a", 0, 0, 0], ["Mg", "1b", 0, 0, 0.5], ["Pd", "1c", 0.5, 0.5, 0], ["Pd", "4i", 0, 0.5, 0.2211], ["As", "2h", 0.5, 0.5, 0.3596]], "relaxed_in": "r²SCAN", "starting_structure": "a guess, made by putting other elements into a known structure and scaling its cell"}, "values": {"filled_shells": {"Pd 4d": {"electrons_per_atom": 9.4, "centre_eV": -3.24, "lower_mark_eV": -5.1, "upper_mark_eV": -1.5}, "As 4s": {"electrons_per_atom": 1.6, "centre_eV": -12.3, "lower_mark_eV": -14.1, "upper_mark_eV": -5.2}, "As 4p": {"electrons_per_atom": 3.7, "centre_eV": -4.77, "lower_mark_eV": -7.5, "upper_mark_eV": -0.9}}, "states_at_the_fermi_level_per_eV_per_atom": 0.31, "mean_states_per_eV_per_atom_in_ranges_from_the_fermi_level": {"−1.5 to 0 eV": 0.5, "−0.3 to 0 eV": 0.32, "0 to 0.3 eV": 0.29, "0 to 1.5 eV": 0.3}, "shares_at_the_fermi_level_percent": {"Pd 4d": 44, "As 4p": 32, "As 4s": 2, "the rest": 22}, "states_at_the_fermi_level_per_eV_per_atom_of_its_element": {"Pd 4d": 0.25, "As 4s": 0.025, "As 4p": 0.44}}, "ground_state": {"method": "r²SCAN", "program": "our DFT code", "energy_above_hull_meV_per_atom": 76, "magnetic_order": "none"}, "notes_on_the_results": {"notes": ["Within 1.5 eV of the Fermi level the density of states, per eV and atom and averaged over about 0.1 eV, is highest (0.95) at −1.40 eV. Within 1.5 eV of the Fermi level it is lowest (0.26) at +1.35 eV."]}, "run_times": {"this_property": ["Our DFT code, r²SCAN single point with density of states (9 atoms, 405 k-points, 2,048-point k-mesh for the density of states): 13 s on 16 vCPUs (AMD EPYC)."]}}